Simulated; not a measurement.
{"property": "local vibrational modes of a defect", "host": "diamond", "formula": "C", "defect": "As on a site of C paired with N on a site of C", "symbol": "As_C–N_C", "charge": "0", "space_group_of_the_host": "Fd-3m", "series": ["Local modes of N on a site of C paired with another defect, in diamond", "Local modes of As_C–N_C in diamond, by charge", "Local modes of As_C–N_C(0) across hosts"], "method": "Every value is calculated by DFT, and not measured, in the plane-wave PAW program VASP 6.6.1, and is in the meta-GGA r²SCAN unless it's under another method's name. The cell has 96 sites, on the lattice of r²SCAN in our DFT code, with one mean-value k-point, a cutoff of 500 eV and the PAW files As_GW, C_GW_new and N_GW_new. Each run began with a rough one in PBEsol. The form and spin that it starts from were the lowest at this charge in HSE06, in a search of many sites, shapes and spins in our DFT code, on an earlier build, in which this charge is stable for some Fermi levels. That leaves out states whose carrier spreads into the host's bands. Such a search misses a lower form in about 4% of cases. r²SCAN relaxed that start, and moved the light atom (N#1) by ±0.02 Å along three axes. The other force constants began as the perfect supercell's in r²SCAN, with guessed springs for new bonds. Those that a local mode needs were then calculated, by further moves along it, until at least 95% of it lay along calculated moves. That analysis is by our own code. To compare methods, the screened hybrid HSE06 and the GGAs PBEsol and RPBE were each set to relax the defect in that cell, and to move it there along the highest of those modes, up to three (only the highest of a degenerate set), allowing for a small change in their shape. As a check, r²SCAN did the same in a larger cell, of 216 sites. All keep that one lattice. Each method's own would change its values. There is no dispersion term, spin–orbit coupling, temperature or zero-point expansion of the lattice.", "lab_check": "For modes of heavier atoms, r²SCAN passed a check against 45 measured lines in semiconductors, with none in an oxide. It found no mode for one. Its harmonic values of the rest were 2.0% off on average and 9% at worst, and its changes between defects in one host were 8% off, with the right sign in 269 of the 270 that were over 3%. HSE06 was about 2% off, and PBEsol and RPBE 3 to 4% too low. Over both H and heavier atoms, 45 isotope shifts were 4.6% off. Most of the measured lines were read in abstracts, reviews and tables, and no mode in a gap of the host's bands was among them.", "known_error": "In 95 defects in oxides, nitrides and other crystals with wide gaps, a cell of about twice this size changed local modes by 0.5% on average and 2.6% at most, but for one that relaxed otherwise. A 2×2×2 k-mesh changed those of about 120 defects by 0.2% on average and 3% at most. Harder PAW files at 950 eV changed 115 defects' modes by 0.5% on average and 7% at most. Moving every atom changed three defects' by at most 0.2%. A mode near a band's edge can count as local in one cell and not in another, and one can be missed if it's weakly localised, above all in a gap, or if it lies mostly on a displaced neighbour. Under 1,000 cm⁻¹ HSE06's values, which come from its forces, are now and then rough. ", "definitions": "A local mode here lies outside the perfect crystal's phonon bands (over 1% above their top, or in a gap and 2.5% clear of them), and has at least 30% of its kinetic energy on the light atoms and their neighbours. The defect's other atoms may have modes of their own, which are given apart, and only where they were calculated and lie over 2% above the bands. The point group is that of the atoms within about 3 Å of the defect, to 0.05 Å. Modes that it makes degenerate are given as one, at their mean, since the cell's shape and its k-points can split them, and can lower the point group too. Wavenumbers are harmonic unless they're called anharmonic, and are for each element's commonest isotope. Whether a mode shows in infrared absorption or Raman scattering isn't calculated. A light atom's force constants and own wavenumbers are with every other atom held, along its three principal axes, and aren't lines of a spectrum. Its quartiles are those of the wavenumbers among which its kinetic energy along that axis is shared once all atoms move. Inside the host's bands these are rough, since they rest mostly on the perfect crystal's force constants, and are no sharp lines. A small v is a vacancy.", "notes": ["The partly guessed force constants suggest a further mode above the host's bands, on the defect's other atoms. It wasn't calculated, and may be false."], "structure_in_r²SCAN": {"shape": "One As lies 0.30 Å from a 4-fold site of C, with 1 N at 1.70 Å and 4 C at 1.78 to 2.27 Å. One N lies 0.58 Å from a 4-fold site of C, with 2 C at 1.37 to 1.38 Å and 1 As at 1.70 Å. Those two atoms are 1.70 Å apart.", "point_group": "Cs", "atoms_Å": {"N#1": "0.000 0.000 0.000", "C#2": "0.937 -0.507 -0.866", "C#3": "-0.867 -0.496 0.945", "As#4": "-0.629 1.445 -0.630"}, "largest_force_left_eV/Å": 0.003}, "electrons_in_r²SCAN": {"net_spin_μB": 0, "least_gap_within_one_spin_at_the_k_point_eV": 2.81, "energies_of_other_net_spins_above_it_unrelaxed_eV": {"2 μB": 2.44}}, "top_of_the_host's_phonon_bands_in_r²SCAN": "1349 cm⁻¹, from the force constants of a perfect cell of 216 sites.", "local_modes": [{"r²SCAN_wavenumber_cm⁻¹": 1469, "degeneracy": 1, "lies": "9% above the host's phonon bands", "shares_of_its_kinetic_energy": {"N#1": 0.5, "C#2": 0.24, "C#3": 0.21}, "moves_for_a_longest_of_1": {"N#1": "-0.71 0.03 0.70", "C#2": "0.47 -0.38 -0.45", "C#3": "0.44 0.33 -0.43"}, "changes_of_bonds_with_those_moves": {"N#1–C#2": 1.69, "N#1–C#3": -1.62}, "direction_of_N#1's_move": "2° from a ⟨110⟩ direction", "isotopes_in_r²SCAN": [{"change": "¹⁵N in place of ¹⁴N at N#1", "wavenumber_cm⁻¹": 1445, "shift_cm⁻¹": -24.2}], "by_method_cm⁻¹": {"r²SCAN": 1469, "HSE06": 1499, "PBEsol": 1473, "RPBE": 1468, "r²SCAN in the larger cell": 1459}, "methods'_range_as_%_of_their_mean": 2.1}], "light_atoms_in_r²SCAN": [{"atom": "N#1", "neighbours_Å": {"C#2": 1.373, "C#3": 1.375, "As#4": 1.697}, "principal_axes": [{"axis": "0.72 -0.07 -0.69", "force_constant_eV/Å²": 69.4, "own_wavenumber_cm⁻¹": 1161, "quartiles_cm⁻¹": [600, 1470, 1470]}, {"axis": "0.15 -0.95 0.26", "force_constant_eV/Å²": 63.7, "own_wavenumber_cm⁻¹": 1112, "quartiles_cm⁻¹": [920, 1190, 1300]}, {"axis": "0.68 0.29 0.67", "force_constant_eV/Å²": 16.6, "own_wavenumber_cm⁻¹": 568, "quartiles_cm⁻¹": [450, 470, 600]}]}], "bonds_by_method_Å": {"mean from N#1 to C#2 and C#3": {"r²SCAN": 1.374, "HSE06": 1.375, "PBEsol": 1.375, "RPBE": 1.377, "r²SCAN in the larger cell": 1.377}}, "host_crystal": {"primitive_cell_Å": ["0.0000 1.7799 -1.7799", "-1.7799 -1.7799 0.0000", "0.0000 1.7799 1.7799"], "supercell_matrices": {"96 sites": [[2, 4, 4], [0, 4, 1], [-2, 0, 3]]}}, "run_times": ["r²SCAN relaxation, force constants and local modes, in VASP, in the small cell (96 atoms): 764 s on 16 vCPUs (AMD EPYC).", "HSE06 relaxation and displacements, in VASP, in the small cell (96 atoms): 903 s on 16 vCPUs (AMD EPYC).", "PBEsol relaxation and displacements, in VASP, in the small cell (96 atoms): 200 s on 16 vCPUs (AMD EPYC).", "RPBE relaxation and displacements, in VASP, in the small cell (96 atoms): 267 s on 16 vCPUs (AMD EPYC).", "r²SCAN relaxation and displacements, in VASP, in the main cell (216 atoms): 1,681 s on 16 vCPUs (AMD EPYC).", "r²SCAN single point at another spin, in VASP, in the small cell (96 atoms): 112 s on 16 vCPUs (AMD EPYC)."]}